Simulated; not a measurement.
{"property": "segregation of a dopant, solute or vacancy to a planar fault", "host": "Cu", "host_structure": "fcc", "fault": "extrinsic stacking fault on (1 1 1)", "guest": "interstitial N", "series": ["Interstitials at the extrinsic stacking fault on (1 1 1) in fcc Cu"], "definition": "A segregation energy is that of the cell with the guest at a site, less that with it at the reference, 11.4 Å from the fault's middle. A negative one means that the fault binds the guest.", "method": "r²SCAN, with plane waves and PAW, in a fixed periodic cell of 156 sites, in which the faults lie 27 Å apart and the guest 8.8 Å from its images. The learned potential PET-MAD, which knows no charge, relaxed 12 starts, in the empty spheres near the fault and far from it. r²SCAN relaxed every atom from 3 starts, among them the potential's lowest forms, keeping each start's symmetry. The plane waves faded out smoothly about a cutoff of 510 eV, with Gaussian smearing of 0.2 eV, and energies are taken to zero width. It was relaxed on 4×4×1 k-points, and its energy is on 7×7×2. The DFT code's search for lower electronic states ran on each final structure, on the coarser mesh, and included magnetic ones. PBEsol and RPBE repeated the main sites as single points on r²SCAN's structures, at 480 and 480 eV. The structures were scaled by 0.997 for PBEsol and 1.027 for RPBE, which brings the pure host to that functional's own volume. There is no spin–orbit coupling, and no vibration or temperature. Neighbours are listed out to 3.08 Å, or to 1.22 times the nearest one's distance if that is more.", "known_errors": "These segregation energies haven't been checked against measurements. Wider or longer cells, or denser k-meshes, moved the energies of ten substitutional solutes in nonmagnetic elemental metals by 0.005 eV (5%) on average, and at most by 0.02. Larger cells weren't tried in compounds. A search with three times the starts and no symmetry changed one of 13 cases drawn at random, none of them an interstitial, by over 0.01 eV. That was Ni in TiN, by 0.06, which can leave its site in several directions. A metal's expansion is an estimate, corrected by the finer mesh's stress and a guessed stiffness, and can differ by 0.05 Å from its relaxed structure's.", "segregation_energy_on_the_lowest_site_found_in_the_fault's_own_layers_eV": {"r2SCAN": -0.152, "PBEsol": -0.149, "RPBE": -0.118}, "agreement": "The methods agree on the sign. They span 0.034, or 24% of their mean size.", "sites": [{"height_ang": 1.06, "segregation_energy_eV": {"r2SCAN": -0.152, "PBEsol": -0.149, "RPBE": -0.118}, "r2SCAN": {"neighbours_ang": "3 Cu at 1.912, 3 Cu at 1.917", "bader_charge_e": -1.25, "segregation_on_the_coarser_mesh_eV": -0.137}}, {"height_ang": -3.08, "segregation_energy_eV": {"r2SCAN": -0.143}, "r2SCAN": {"neighbours_ang": "3 Cu at 1.912, 3 Cu at 1.918", "bader_charge_e": -1.25, "segregation_on_the_coarser_mesh_eV": -0.13}}, {"height_ang": -11.36, "role": "the reference", "stands_at_eV": 0.0, "r2SCAN": {"neighbours_ang": "6 Cu at 1.913", "bader_charge_e": -1.26}}], "relaxation_volume_at_the_reference_from_the_cell's_pressure_r2SCAN_ang3": 9.9, "clean_fault_r2SCAN": {"energy_mJ_per_m2": 52.7, "expansion_along_the_normal_ang": 0.01, "volume_for_each_site_ang3": 11.43}, "perfect_crystal_r2SCAN": {"space_group": "Fm-3m (225)", "unstrained_cell_to_which_the_indices_refer": {"a_ang": 3.576, "b_ang": 3.576, "c_ang": 3.576, "alpha": 90.0, "beta": 90.0, "gamma": 90.0}, "bulk_modulus_at_fixed_shape_and_sites_GPa": 162}, "structures_r2SCAN": {"about": "The atoms are those nearest the guest, in Å from it, with z along the fault's normal.", "cell_ang": [[7.585, -4.379, 0.0], [0.0, 8.759, 0.0], [0.0, 0.0, 26.848]], "at_a_height_of_1.06_ang": ["N 0.000 0.000 0.000", "Cu -1.351 -0.780 1.106", "Cu 0.000 1.560 1.106", "Cu 1.351 -0.780 1.106", "Cu 1.338 0.773 -1.134", "Cu 0.000 -1.545 -1.134", "Cu -1.338 0.773 -1.134", "Cu 2.551 1.473 1.025", "Cu 0.000 -2.945 1.025", "Cu -2.551 1.473 1.025", "Cu -2.553 -1.474 -1.073", "Cu 2.553 -1.474 -1.073", "Cu 0.000 2.947 -1.073", "Cu 0.000 0.000 -3.184", "Cu 1.270 0.733 3.133", "Cu 0.000 -1.466 3.133", "Cu -1.270 0.733 3.133", "Cu -1.271 3.669 1.018", "Cu 2.542 -2.935 1.018", "Cu 1.272 -3.661 -1.072", "Cu -2.535 2.932 -1.072", "Cu 1.267 2.203 -3.159", "Cu 2.542 -0.004 -3.159", "Cu -1.274 -2.199 -3.159", "Cu 1.274 -2.199 -3.159", "Cu -2.542 -0.004 -3.159", "Cu -1.267 2.203 -3.159", "Cu -2.550 -1.472 3.112", "Cu 2.550 -1.472 3.112", "Cu 0.000 2.944 3.112"], "at_the_reference": ["N 0.000 0.000 0.000", "Cu -1.345 -0.777 -1.117", "Cu 1.345 0.777 1.117", "Cu 0.000 1.553 -1.117", "Cu 1.345 -0.777 -1.117", "Cu 0.000 -1.553 1.117", "Cu -1.345 0.777 1.117", "Cu 2.553 1.474 -1.049", "Cu -2.553 -1.474 1.050", "Cu 0.000 -2.948 -1.049", "Cu 2.553 -1.474 1.050", "Cu -2.553 1.474 -1.049", "Cu 0.000 2.948 1.050", "Cu 0.000 0.000 -3.159", "Cu 0.000 0.000 3.160", "Cu -1.272 3.664 -1.044", "Cu 1.272 -3.663 1.045", "Cu 2.537 -2.933 -1.044", "Cu -2.537 2.933 1.045", "Cu 1.265 2.205 3.135", "Cu 1.277 2.199 -3.134", "Cu 2.542 -0.007 3.135", "Cu 2.542 0.007 -3.134", "Cu -1.277 -2.198 3.135", "Cu -1.266 -2.205 -3.134", "Cu 1.277 -2.198 3.135", "Cu 1.266 -2.205 -3.134", "Cu -2.542 -0.007 3.135", "Cu -2.542 0.007 -3.134", "Cu -1.265 2.205 3.135"]}, "run_times": ["r²SCAN relaxation of the perfect crystal, in the DFT code (1 atoms): 12 s on 8 vCPUs (AMD EPYC).", "r²SCAN relaxation of a fault, with single points of it and of the perfect crystal, in the DFT code (13 atoms): 270 s on 16 vCPUs (AMD EPYC).", "a search of a guest's sites and forms on the learned potential PET-MAD (156 atoms): 78 s on 16 vCPUs (AMD EPYC).", "r²SCAN runs of the wide cell without a guest, in the DFT code, 2 runs (156 atoms): 274 to 492 s each on 16 vCPUs (Intel Xeon).", "r²SCAN relaxation and single point of a guest at one site, in the DFT code, 3 runs (157 atoms): 2,267 to 5,310 s each on 16 vCPUs (Intel Xeon).", "PBEsol search for the perfect crystal's volume, in the DFT code (1 atoms): 4 s on 8 vCPUs (AMD EPYC).", "PBEsol single points on r²SCAN's structures, in the DFT code, 2 runs (157 atoms): 655 to 919 s each on 16 vCPUs (Intel Xeon 6975P-C).", "RPBE search for the perfect crystal's volume, in the DFT code (1 atoms): 6 s on 8 vCPUs (AMD EPYC).", "RPBE single points on r²SCAN's structures, in the DFT code, 2 runs (157 atoms): 538 to 1,076 s each on 16 vCPUs (AMD EPYC, AMD EPYC 9755)."]}